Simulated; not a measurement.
{"reaction": "Sn(OH)3Cl + H2O → Sn(OH)4 + HCl", "what": "Protolysis in the gas: the OH of H2O takes the place of Cl on Sn, and that leaves with its H.", "about": "One reaction of two uncharged molecules in the gas. The first is a precursor for atomic layer or chemical vapour deposition, a fragment of one or the product of its earlier exchanges, and the other a co-reactant, etchant, by-product or radical that it may meet. Such reactions run where doses overlap, and are only analogues of those on a surface. The reaction was listed by rule, so the same pair may react faster in another way, and its molecules may never have been made. Each is taken as a monomer, though some, such as BH3 and many of Al's, dimerise. Formulas show which atoms are joined, and no multiple bonds.", "method": {"program": "PySCF 2.15.1, in Gaussian basis sets with density fitting. Elements beyond Kr have scalar-relativistic core potentials, and lighter ones no relativity.", "search": "The learned potential OrbMol-v2 searched each molecule's shapes, conformers and spins. It sought the path from random guesses with the bonds half made, and by drawing the free molecules together, and followed each saddle down on both sides. Isomers of one complex are taken to interconvert freely.", "structures": "The lowest few forms of each molecule and the lowest path's saddles were relaxed in ωB97X-D3(BJ), in def2-TZVP with def2-SVP on C and H. So were that path's intermediates, and the reactants' complex and the deepest one where the potential binds them by over 34 kJ/mol, in one whole spin. That functional also gave the harmonic vibrations (by finite differences), the dipoles, the Mayer bond orders and the Hirshfeld charges, whose free atoms are spherical, spin-restricted Hartree–Fock ones.", "energies": "Single points on those structures in def2-TZVPD, with no counterpoise correction. ωB97M-V is the main method, and each molecule has the spin that is lowest in it. Open shells are unrestricted, and so is a singlet saddle, pair's complex or molecule with a partly filled d shell, where ωB97X-D3(BJ) finds that lower. Those states were tested for stability only in that functional, from which the others start. The d⁰ molecules of Cr, Ru and Os were tested too, unless a doubt says otherwise, but are taken as open shells only where all four functionals prefer that by 8 kJ/mol or more, since exact exchange favours it. Other singlet molecules are restricted and untested. r²SCAN has no exact exchange, and usually puts barriers too low. Spin–orbit coupling is left out, but for the levels of free O, OH and halogen atoms, which are from separate first-order PBE0 runs in our DFT code.", "CCSD(T)": "On restricted Hartree–Fock orbitals with a frozen core, in def2-TZVPP, plus MP2's change on going to def2-QZVPP. It isn't extrapolated to a complete basis. Transition metals' outer s and p shells, and the d shells of Ga to Br and In to I, are correlated in these valence bases with no counterpoise correction, which overbinds their saddles and complexes (by up to 26 kJ/mol, or 39%, in a few tests in MP2).", "thermal_terms": "Ideal gases at 1 bar, of rigid rotors with unscaled harmonic vibrations, each in one conformer. The entropy of modes under about 100 cm⁻¹ is damped by Grimme's formula. All the methods share these terms.", "rates": "Transition-state theory from the free reactants over each saddle, with Eckart's tunnelling. That is in series with their meeting, as hard spheres 5 Å across, and with the products' parting, by detailed balance with such a meeting (or for a single product, with its falling apart at kT/h). They're forward rates, in the limit of high pressure, with any complex in a steady state. An error of 10 kJ/mol changes one eightfold at 300 °C. The shared entropies' error can be tenfold too, and isn't in the spread."}, "known_errors": ["Against measurements on small molecules, ωB97M-V missed three of our five marks. Its reaction enthalpies are off by 7 kJ/mol on average (8%) in 27 cases with no transition metal, which passed, and by 20 (24%) in 14 with one, which missed. Its 16 rates of abstraction are off threefold on average, which passed. Its 12 other rates are off twentyfold, and their changes between like cases by 106%, which missed. The worst are its only two of transition metals: Ti(NMe2)4 with NH3 is ten million times too slow, for no known reason, and Fe(CO)4 with H2, which changes spin, 20,000 times too fast. Its 20 activation energies are off by 7 kJ/mol (42%), which missed. In that order CCSD(T), which lacks that Ti case, is off by 6%, 16%, elevenfold, eightfold and 21%. Four more cases have no calculated rate. Nearly all the rates are of silanes and germanes, and none is of Mo, W, Ru, Rh or Ir, nor of an exchange between centres, a silylation, an addition to an oxo or a transfer of O.", "In 47 random cases with a rate, most of them small, a separate search from other random starts gave one over ten times higher in 1 (2%), by 300,000 times, and over ten times lower in 2.", "DFT refines only the potential's lowest saddle for a stage, unless that fails. "], "molecules": {"Sn(OH)3Cl": {"spin": "singlet", "reacting_bonds": ["Sn–Cl 2.29 Å, order 1.00"], "charges_e": ["Sn +0.76"], "dipole_D": 1.33, "symmetry_number": 1}, "H2O": {"spin": "singlet", "reacting_bonds": ["H–O 0.96 Å, order 1.00"], "dipole_D": 2.05, "symmetry_number": 2}, "Sn(OH)4": {"spin": "singlet", "reacting_bonds": ["Sn–O 1.94 Å, order 1.00"], "charges_e": ["Sn +0.82"], "dipole_D": 0.02, "symmetry_number": 2}, "HCl": {"spin": "singlet", "reacting_bonds": ["H–Cl 1.28 Å, order 0.99"], "dipole_D": 1.26, "symmetry_number": 1}}, "reaction_enthalpy_at_298_K_kJ_mol": {"ωB97M-V": 56.0, "PW6B95-D3(BJ)": 59.0, "PBE0-D3(BJ)": 60.9, "r²SCAN-D4": 56.7, "CCSD(T)": 53.2, "range": "7.7 kJ/mol, 13% of their mean size", "signs": "agree"}, "of_which_zero_point_kJ_mol": -6.1, "reaction_entropy_at_298_K_J_mol_K": -17.6, "ωB97M-V_reaction_free_energy_at_1_bar_kJ_mol": {"100 °C": 62.4, "200 °C": 63.8, "300 °C": 65.0, "400 °C": 66.1}, "paths": [{"whole_spin": "singlet", "tries": 300, "path": "The lowest found. A lower one may exist.", "stages": [{"saddle_between": "the reactants' complex and the products' complex, by descents in DFT", "imaginary_mode_cm-1": "454i", "enthalpy_over_the_free_reactants_at_298_K_kJ_mol": {"ωB97M-V": 34.1, "PW6B95-D3(BJ)": 37.3, "PBE0-D3(BJ)": 29.1, "r²SCAN-D4": 19.3, "CCSD(T)": 37.0, "range": "18.0 kJ/mol, 57% of their mean size", "signs": "agree"}, "of_which_zero_point_kJ_mol": -1.3, "entropy_at_298_K_J_mol_K": -167.9, "parting": ["Sn–Cl 3.07 Å, order 0.27", "H–O 1.30 Å, order 0.32"], "forming": ["Sn–O 2.03 Å, order 0.70", "H–Cl 1.47 Å, order 0.62"], "charge_on_the_first_reactants_atoms_e": -0.04, "structure_Å": "Sn 0.00 0.00 0.00; Cl -1.50 1.17 -2.41; O 0.80 -1.04 -1.42; H 0.56 -0.68 -2.29; O 0.42 -0.98 1.61; H 1.06 -1.69 1.45; O 0.41 1.86 0.26; H 0.04 2.39 -0.46; O -2.02 -0.12 -0.08; H -2.41 -1.00 0.02; H -2.07 0.44 -1.26"}], "lowest_complexes_found": [{"what": "the reactants' complex", "enthalpy_over_the_free_reactants_at_298_K_kJ_mol": {"ωB97M-V": -52.5, "PW6B95-D3(BJ)": -47.2, "PBE0-D3(BJ)": -48.1, "r²SCAN-D4": -55.7, "range": "8.5 kJ/mol, 17% of their mean size", "signs": "agree"}, "entropy_at_298_K_J_mol_K": -165.6, "parting": ["Sn–Cl 2.30 Å, order 0.98", "H–O 0.97 Å, order 0.95"], "forming": ["Sn–O 2.35 Å, order 0.40", "H–Cl 3.82 Å, order 0.00"], "charge_on_the_first_reactants_atoms_e": -0.19}]}], "rates": {"°C": [100, 200, 300, 400], "log10_rate_constant_cm3_per_molecule_and_s": {"ωB97M-V": [-20.0, -18.8, -18.0, -17.4], "PW6B95-D3(BJ)": [-20.4, -19.1, -18.3, -17.6], "PBE0-D3(BJ)": [-19.4, -18.2, -17.5, -17.0], "r²SCAN-D4": [-18.4, -17.2, -16.6, -16.2], "CCSD(T)": [-20.4, -19.1, -18.2, -17.6], "range": [2.0, 1.9, 1.7, 1.4]}, "ωB97M-V_log10_chance_per_collision": [-10.7, -9.6, -8.8, -8.2], "ωB97M-V_limited_at_300_°C_by": "a saddle", "ωB97M-V_tunnelling_factor_at_the_highest_saddle": [1.0, 1.0, 1.0, 1.0]}, "run_times": ["search over shapes, conformers and spins, with the learned potential OrbMol-v2, 4 runs (2 to 9 atoms): 10 to 32 s each on 4 vCPUs (AMD EPYC, Intel Xeon).", "ωB97X-D3(BJ) relaxations and vibrations, and single points in four functionals, in PySCF, 2 runs (8 to 9 atoms): 320 to 662 s each on 8 vCPUs (AMD EPYC, Intel Xeon).", "ωB97X-D3(BJ) relaxations and vibrations, and single points in four functionals, in PySCF, 2 runs (2 to 3 atoms): 8 to 18 s each on 4 vCPUs (AMD EPYC).", "search for a reaction's path, with the learned potential OrbMol-v2, 2 runs (11 atoms): 236 to 417 s each on 16 vCPUs (AMD EPYC).", "ωB97X-D3(BJ) saddle search and vibrations, and single points in four functionals, in PySCF (11 atoms): 1,248 s on 8 vCPUs (AMD EPYC).", "ωB97X-D3(BJ) relaxation of a complex, its vibrations, and single points in four functionals, in PySCF (11 atoms): 435 s on 8 vCPUs (AMD EPYC).", "CCSD(T) in a triple-zeta basis, and MP2 in that and a quadruple-zeta one, in PySCF (11 atoms): 1,026 s on 16 vCPUs (Intel Xeon).", "CCSD(T) in a triple-zeta basis, and MP2 in that and a quadruple-zeta one, in PySCF, 2 runs (8 to 9 atoms): 333 to 368 s each on 8 vCPUs (AMD EPYC).", "CCSD(T) in a triple-zeta basis, and MP2 in that and a quadruple-zeta one, in PySCF, 2 runs (2 to 3 atoms): 4 to 5 s each on 4 vCPUs (AMD EPYC)."]}